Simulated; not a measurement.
{"material": "Pm-3m Mg₃NF₃(100) on P4/nmm SnO(001)", "family": "junctions of semiconductors and insulators", "design": {"substrate": "SnO", "film": "Mg3NF3", "fit": 1}, "method": "One abrupt interface between two stoichiometric slabs in vacuum, at 0 K, with the film strained to the substrate. Indices are on the axes of each space group's standard setting. Each crystal was relaxed beforehand in r²SCAN+rVV10 in VASP. The learned potential PET-MAD ranked its faces and endings, and with D3 chose the arrangement, and but for magnetic metals and some other magnets set the film's thinning and inner displacements and each slab's far face, which DFT holds as they are. r²SCAN+rVV10 in our DFT code (PAW, 480 eV, dipole correction) relaxed up to 6 Å on each side of the interface, and the same atoms of each slab alone, for up to three pairs of endings. The values are those of the pair with the highest work of separation less the cost of its two cuts, which is the potential's less what the bare slabs gain in DFT. Band edges are those of the unstrained bulk crystals in HSE06, plus any spin–orbit shift from r²SCAN in VASP, lined up by the atoms' potentials in each slab's middle, and followed to the interface along any field there.", "check_against_measurements": {"summary": "The valence offsets were compared with published measurements on 103 pairs, whatever face was measured, and the conduction offsets on 40, many of them derived from measured gaps. They were 0.91 and 0.93 eV off (root mean square). Half of the valence offsets were within 0.38 eV, but 19 missed by over 1 eV, and the worst by 3.9 eV. Sorted afterwards, those with a face that is said to be made neutral by a partly filled plane, or with a warning of a field, did no better than predicting no change, and those with a gap of over 6 eV were about 1.2 eV off. The work and the dipole are unchecked. About a fifth of the library was added after this comparison: most of its magnets, ordered alloys and semimetals, every crystal of over 24 atoms, and those with Pr, Nd or a noble gas.", "properties": {"valence offset": {"bar": "missed, with a mean error in a change of 0.92 eV, against a bar of 0.35 and 1.76 for predicting no change", "least_change_taken_as_resolved": "0.95 eV"}, "conduction offset": {"bar": "missed, with a mean error in a change of 0.70 eV, against a bar of 0.35 and 1.42 for predicting no change", "least_change_taken_as_resolved": "0.95 eV"}}}, "warnings": ["Nothing tests how far the two crystals would react in time, or whether this interface could be grown. Other faces, endings or oxygen contents can give very different values."], "caution": "Some of these results are doubtful; see the notes after them.", "substrate": {"formula": "SnO", "space_group": "P4/nmm", "lattice_lengths_A": [3.797, 3.797, 4.771], "face": "(001)", "cells_in_the_ending": 1, "outer_planes_before_relaxing": "Sn, O₂ at 1.2 Å, Sn at 2.3 Å", "on_the_relaxed_bare_face": "each element's outermost atom lies at a depth of 0.0 Å for Sn and 1.2 Å for O", "hse06_gap_eV": 0.24, "r2scan_rvv10_gap_without_spin_orbit_coupling_eV": -0.01, "spin_orbit_coupling_included": true, "bare_ionisation_energy_eV": 4.37, "bare_electron_affinity_eV": 4.12}, "film": {"formula": "Mg3NF3", "space_group": "Pm-3m", "lattice_lengths_A": [4.181, 4.181, 4.181], "face": "(100)", "cells_in_the_ending": 1, "outer_planes_before_relaxing": "Mg₂NF, MgF₂ at 2.1 Å", "on_the_relaxed_bare_face": "each element's outermost atom lies at a depth of 0.0 Å for F, 0.2 Å for Mg and 0.2 Å for N", "note": "The lattice lengths are the unstrained crystal's, and the bare levels the strained film's.", "hse06_gap_eV": 5.48, "r2scan_rvv10_gap_without_spin_orbit_coupling_eV": 4.52, "spin_orbit_coupling_included": false, "bare_ionisation_energy_eV": 6.11, "bare_electron_affinity_eV": 0.63}, "fit": "4 cells of Mg₃NF₃(100) on 5 of SnO(001), with [001] along [120], in 72.1 Å² and 240 atoms; the film is strained by +1.5% and +1.5% in the plane and −0.5% along its normal", "values": {"valence_offset_eV": -1.9, "conduction_offset_eV": 3.34, "work_of_separation_J_per_m2": 0.29, "shortest_distance_across_A": 3.43, "interface_dipole_eV": -0.16, "alignment": "straddling (type I), with the lower conduction edge in SnO and the higher valence edge in SnO"}, "standard_errors": {"work_of_separation_J_per_m2": 0.02, "valence_offset_eV": 0.49, "conduction_offset_eV": 0.49, "interface_dipole_eV": 0.07, "shortest_distance_across_A": 0.06}, "definitions": {"valence_offset_eV": "The film's valence edge less the substrate's.", "conduction_offset_eV": "The film's conduction edge less the substrate's.", "work_of_separation_J_per_m2": "The energy to part the interface into two relaxed slabs, with the film still strained.", "shortest_distance_across_A": "The shortest distance between an atom of the substrate and one of the film.", "interface_dipole_eV": "How far joining raises the film's levels against the substrate's, from where a common vacuum level puts them.", "standard_errors": "Rough allowances for tied endings, a field in a slab, charge in r²SCAN's bands or a semimetal's gap on the k-mesh. They aren't statistical, and leave out the method's own error."}, "search": ["the learned potential PET-MAD, with D3's dispersion, relaxed 32 placings of 2 pairs of endings, and has a work of separation of 0.33 J/m² for this one", "SnO ends, before relaxing and in one cell of its face, in Sn, O₂ at 1.2 Å, Sn at 2.3 Å", "Mg₃NF₃ ends, before relaxing and in one cell of its face, in Mg₂NF, MgF₂ at 2.1 Å"], "other_endings": ["in the same DFT with Mg₃NF₃ ending in MgF₂, Mg₂NF at 2.1 Å, which ranks 0.02 J/m² behind: valence offset −0.93 eV, conduction offset +4.31 eV, dipole −0.02 eV and work of separation 0.26 J/m², with a bare ionisation energy of 5.28 eV for Mg₃NF₃ and F–Sn nearest across (its joined cell's furthest atom, of O, moved 0.14 Å)", "another pair of endings ties with the first, in this ranking or in the potential's alone, so its values could have come first"], "bonding": "shortest distance across 3.43 Å (F–Sn, the film's atom first); contacts within 1.17 times their covalent radii and 0.7 Å of both atoms' shortest: none", "structure": {"cell_A": [[3.797, 7.594, 0.0], [-7.594, 3.797, 0.0], [0.0, 0.0, 57.6]], "symbols": "Sn O O Sn Sn O O Sn Sn O O Sn Sn O O Sn Sn O O Sn Sn O O Sn Sn O O Sn Sn O O Sn Sn O O Sn Sn O O Sn Sn O O Sn Sn O O Sn Sn O O Sn Sn O O Sn Sn O O Sn Sn O O Sn Sn O O Sn Sn O O Sn Sn O O Sn Sn O O Sn Sn O O Sn Sn O O Sn Sn O O Sn Sn O O Sn Sn O O Sn Mg F F Mg Mg N F Mg F F Mg Mg N F Mg F F Mg Mg N F Mg F F Mg Mg N F Mg F F Mg Mg N F Mg F F Mg Mg N F Mg F F Mg Mg N F Mg F F Mg Mg N F Mg F F Mg Mg N F Mg F F Mg Mg N F Mg F F Mg Mg N F Mg F F Mg Mg N F Mg F F Mg Mg N F Mg F F Mg Mg N F Mg F F Mg Mg N F Mg F F Mg Mg N F Mg F F Mg Mg N F Mg F F Mg Mg N F Mg F F Mg Mg N F Mg F F Mg Mg N F", "substrate_atoms": 100, "positions_from_the_learned_potential_A": [[-3.8, 5.7, 6.91], [-3.8, 3.8, 8.07], [-1.9, 5.7, 8.07], [-1.9, 3.8, 9.23], [-3.8, 5.7, 11.82], [-3.8, 3.8, 12.97], [-1.9, 5.7, 12.97], [-1.9, 3.8, 14.12], [-3.8, 5.7, 16.59], [-3.8, 3.8, 17.74], [-1.9, 5.7, 17.74], [-1.9, 3.8, 18.89], [-3.8, 5.7, 21.36], [-3.8, 3.8, 22.51], [-1.9, 5.7, 22.51], [-1.9, 3.8, 23.66], [-3.76, 5.69, 26.29], [-3.79, 3.83, 27.5], [-1.88, 5.69, 27.5], [-1.9, 3.8, 28.63], [-3.8, 9.5, 6.91], [-3.8, 7.6, 8.07], [-1.9, 9.5, 8.07], [-1.9, 7.6, 9.23], [-3.8, 9.49, 11.82], [-3.8, 7.59, 12.97], [-1.9, 9.49, 12.97], [-1.9, 7.59, 14.12], [-3.8, 9.49, 16.59], [-3.8, 7.59, 17.74], [-1.9, 9.49, 17.74], [-1.9, 7.59, 18.89], [-3.8, 9.49, 21.36], [-3.8, 7.59, 22.51], [-1.9, 9.49, 22.51], [-1.9, 7.59, 23.66], [-3.8, 9.5, 26.26], [-3.74, 7.59, 27.42], [-1.9, 9.55, 27.42], [-1.87, 7.63, 28.57], [-0.0, 1.9, 6.91], [-0.01, 0.0, 8.07], [-5.7, 5.7, 8.07], [-5.7, 3.8, 9.23], [-0.0, 1.9, 11.82], [0.0, 0.0, 12.97], [-5.7, 5.7, 12.97], [-5.7, 3.8, 14.12], [-0.0, 1.9, 16.59], [0.0, 0.0, 17.74], [-5.7, 5.7, 17.74], [-5.7, 3.8, 18.89], [-0.0, 1.9, 21.36], [0.0, 0.0, 22.51], [-5.7, 5.7, 22.51], [-5.7, 3.8, 23.66], [-0.04, 1.91, 26.29], [3.74, 7.6, 27.42], [-5.7, 5.7, 27.37], [-5.73, 3.83, 28.57], [-0.0, 5.7, 6.91], [-0.01, 3.8, 8.07], [1.89, 5.7, 8.07], [1.89, 3.8, 9.23], [-0.0, 5.7, 11.82], [-0.0, 3.8, 12.97], [1.9, 5.7, 12.97], [1.9, 3.8, 14.12], [-0.0, 5.7, 16.59], [-0.0, 3.8, 17.74], [1.9, 5.7, 17.74], [1.9, 3.8, 18.89], [-0.0, 5.7, 21.36], [-0.0, 3.8, 22.51], [1.9, 5.7, 22.51], [1.9, 3.8, 23.66], [-0.01, 5.66, 26.29], [-0.01, 3.77, 27.5], [1.89, 5.64, 27.42], [-5.66, 7.57, 28.57], [-3.8, 1.9, 6.91], [-0.01, 7.6, 8.07], [-1.9, 1.9, 8.07], [1.89, 7.6, 9.23], [-0.0, 9.49, 11.82], [-0.0, 7.59, 12.97], [-1.9, 1.9, 12.97], [1.9, 7.59, 14.12], [-0.0, 9.49, 16.59], [-0.0, 7.59, 17.74], [-1.9, 1.9, 17.74], [1.9, 7.59, 18.89], [-0.0, 9.49, 21.36], [-0.0, 7.59, 22.51], [-1.9, 1.9, 22.51], [1.9, 7.59, 23.66], [-3.79, 1.93, 26.29], [-0.0, 7.59, 27.37], [-1.92, 1.91, 27.5], [1.87, 7.56, 28.57], [-2.86, 6.67, 50.62], [-3.82, 4.78, 50.69], [-4.76, 7.62, 50.69], [-4.76, 7.62, 48.61], [-3.81, 4.78, 48.61], [-2.86, 6.67, 48.58], [-5.71, 5.73, 48.57], [-2.86, 6.67, 46.51], [-3.81, 4.78, 46.51], [-4.76, 7.62, 46.51], [-4.76, 7.62, 44.43], [-3.81, 4.78, 44.43], [-2.86, 6.67, 44.43], [-5.71, 5.73, 44.43], [-2.86, 6.67, 42.35], [-3.81, 4.78, 42.35], [-4.76, 7.62, 42.35], [-4.76, 7.62, 40.27], [-3.81, 4.78, 40.27], [-2.86, 6.67, 40.27], [-5.71, 5.73, 40.27], [-2.86, 6.67, 38.19], [-3.81, 4.78, 38.19], [-4.76, 7.62, 38.19], [-4.76, 7.62, 36.1], [-3.81, 4.77, 36.1], [-2.86, 6.68, 36.11], [-5.71, 5.72, 36.11], [-2.88, 6.69, 34.02], [-3.84, 4.78, 34.04], [-4.76, 7.64, 34.02], [-4.78, 7.62, 31.86], [-3.81, 4.76, 31.96], [-2.87, 6.66, 31.93], [-5.71, 5.72, 31.84], [-4.76, 2.88, 50.62], [-1.92, 8.57, 50.69], [-6.66, 3.83, 50.69], [-6.66, 3.82, 48.61], [-1.92, 8.57, 48.61], [-4.76, 2.88, 48.58], [-3.81, 9.52, 48.57], [-4.76, 2.88, 46.51], [-1.91, 8.57, 46.51], [-6.66, 3.83, 46.51], [-6.66, 3.83, 44.43], [-1.91, 8.57, 44.43], [-4.76, 2.88, 44.43], [-3.81, 9.52, 44.43], [-4.76, 2.88, 42.35], [-1.91, 8.57, 42.35], [-6.66, 3.83, 42.35], [-6.66, 3.83, 40.27], [-1.91, 8.57, 40.27], [-4.76, 2.88, 40.27], [-3.81, 9.52, 40.27], [-4.76, 2.88, 38.19], [-1.91, 8.57, 38.19], [-6.66, 3.83, 38.19], [-6.66, 3.82, 36.1], [-1.91, 8.57, 36.1], [-4.76, 2.87, 36.11], [-3.81, 9.52, 36.12], [-4.78, 2.86, 34.02], [-1.93, 8.57, 34.02], [-6.66, 3.81, 34.02], [-6.65, 3.83, 31.87], [-1.91, 8.56, 31.87], [-4.75, 2.86, 31.93], [-3.81, 9.52, 31.71], [0.93, 4.78, 50.62], [-0.02, 2.88, 50.69], [-0.97, 5.72, 50.69], [-0.97, 5.72, 48.61], [-0.02, 2.88, 48.61], [0.93, 4.78, 48.58], [-1.91, 3.83, 48.57], [0.94, 4.78, 46.51], [-0.01, 2.88, 46.51], [-0.96, 5.73, 46.51], [-0.96, 5.73, 44.43], [-0.01, 2.88, 44.43], [0.94, 4.78, 44.43], [-1.91, 3.83, 44.43], [0.94, 4.78, 42.35], [-0.01, 2.88, 42.35], [-0.96, 5.73, 42.35], [-0.96, 5.73, 40.27], [-0.01, 2.88, 40.27], [0.94, 4.78, 40.27], [-1.91, 3.83, 40.27], [0.94, 4.78, 38.19], [-0.01, 2.88, 38.19], [-0.96, 5.73, 38.19], [-0.96, 5.73, 36.1], [-0.01, 2.88, 36.1], [0.94, 4.78, 36.11], [-1.91, 3.83, 36.11], [0.96, 4.79, 34.02], [0.01, 2.87, 34.04], [-0.96, 5.75, 34.04], [-0.97, 5.72, 31.96], [-0.02, 2.88, 31.96], [0.92, 4.78, 31.93], [-1.91, 3.82, 32.03], [-0.96, 0.98, 50.62], [1.88, 6.68, 50.69], [-2.87, 1.93, 50.69], [-2.86, 1.93, 48.61], [1.88, 6.68, 48.61], [-0.96, 0.98, 48.58], [-0.01, 7.62, 48.57], [-0.96, 0.98, 46.51], [1.88, 6.67, 46.51], [-2.86, 1.93, 46.51], [-2.86, 1.93, 44.43], [1.89, 6.67, 44.43], [-0.96, 0.98, 44.43], [-0.01, 7.62, 44.43], [-0.96, 0.98, 42.35], [1.89, 6.67, 42.35], [-2.86, 1.93, 42.35], [-2.86, 1.93, 40.27], [1.89, 6.67, 40.27], [-0.96, 0.98, 40.27], [-0.01, 7.62, 40.27], [-0.96, 0.98, 38.19], [1.89, 6.67, 38.19], [-2.86, 1.93, 38.19], [-2.86, 1.92, 36.1], [1.89, 6.68, 36.1], [-0.96, 0.98, 36.11], [-0.01, 7.62, 36.11], [-0.95, 0.96, 34.02], [1.9, 6.67, 34.02], [-2.87, 1.9, 34.04], [-2.85, 1.93, 31.96], [1.88, 6.69, 31.86], [-0.95, 0.99, 31.93], [-0.01, 7.62, 31.84]], "relaxed_positions_A": [[-3.8, 5.7, 6.91], [-3.8, 3.8, 8.07], [-1.9, 5.7, 8.07], [-1.9, 3.8, 9.23], [-3.8, 5.7, 11.82], [-3.8, 3.8, 12.97], [-1.9, 5.7, 12.97], [-1.9, 3.8, 14.12], [-3.8, 5.7, 16.59], [-3.8, 3.8, 17.74], [-1.9, 5.7, 17.74], [-1.9, 3.8, 18.89], [-3.8, 5.7, 21.36], [-3.8, 3.8, 22.51], [-1.9, 5.7, 22.51], [-1.9, 3.8, 23.66], [-3.77, 5.69, 26.2], [-3.79, 3.82, 27.39], [-1.88, 5.69, 27.39], [-1.9, 3.8, 28.54], [-3.8, 9.5, 6.91], [-3.8, 7.6, 8.07], [-1.9, 9.5, 8.07], [-1.9, 7.6, 9.23], [-3.8, 9.49, 11.82], [-3.8, 7.59, 12.97], [-1.9, 9.49, 12.97], [-1.9, 7.59, 14.12], [-3.8, 9.49, 16.59], [-3.8, 7.59, 17.74], [-1.9, 9.49, 17.74], [-1.9, 7.59, 18.89], [-3.8, 9.49, 21.36], [-3.8, 7.59, 22.51], [-1.9, 9.49, 22.51], [-1.9, 7.59, 23.66], [-3.8, 9.49, 26.17], [-3.74, 7.59, 27.32], [-1.9, 9.55, 27.32], [-1.87, 7.63, 28.49], [-0.0, 1.9, 6.91], [-0.01, 0.0, 8.07], [-5.7, 5.7, 8.07], [-5.7, 3.8, 9.23], [0.0, 1.9, 11.82], [0.0, 0.0, 12.97], [-5.7, 5.7, 12.97], [-5.7, 3.8, 14.12], [0.0, 1.9, 16.59], [0.0, 0.0, 17.74], [-5.7, 5.7, 17.74], [-5.7, 3.8, 18.89], [0.0, 1.9, 21.36], [0.0, 0.0, 22.51], [-5.7, 5.7, 22.51], [-5.7, 3.8, 23.66], [-0.03, 1.91, 26.2], [3.74, 7.6, 27.32], [-5.7, 5.7, 27.27], [-5.73, 3.82, 28.49], [-0.0, 5.7, 6.91], [-0.01, 3.8, 8.07], [1.89, 5.7, 8.07], [1.89, 3.8, 9.23], [0.0, 5.7, 11.82], [0.0, 3.8, 12.97], [1.9, 5.7, 12.97], [1.9, 3.8, 14.12], [0.0, 5.7, 16.59], [0.0, 3.8, 17.74], [1.9, 5.7, 17.74], [1.9, 3.8, 18.89], [0.0, 5.7, 21.36], [0.0, 3.8, 22.51], [1.9, 5.7, 22.51], [1.9, 3.8, 23.66], [-0.01, 5.67, 26.2], [-0.01, 3.77, 27.39], [1.9, 5.64, 27.32], [-5.67, 7.57, 28.49], [-3.8, 1.9, 6.91], [-0.01, 7.6, 8.07], [-1.9, 1.9, 8.07], [1.89, 7.6, 9.23], [0.0, 9.49, 11.82], [0.0, 7.59, 12.97], [-1.9, 1.9, 12.97], [1.9, 7.59, 14.12], [0.0, 9.49, 16.59], [0.0, 7.59, 17.74], [-1.9, 1.9, 17.74], [1.9, 7.59, 18.89], [0.0, 9.49, 21.36], [0.0, 7.59, 22.51], [-1.9, 1.9, 22.51], [1.9, 7.59, 23.66], [-3.79, 1.93, 26.2], [-0.0, 7.6, 27.27], [-1.92, 1.91, 27.39], [1.87, 7.57, 28.49], [-2.87, 6.67, 50.61], [-3.82, 4.77, 50.68], [-4.77, 7.62, 50.68], [-4.77, 7.62, 48.6], [-3.82, 4.77, 48.6], [-2.87, 6.67, 48.57], [-5.71, 5.72, 48.56], [-2.86, 6.67, 46.49], [-3.81, 4.77, 46.5], [-4.76, 7.62, 46.5], [-4.76, 7.62, 44.41], [-3.81, 4.77, 44.41], [-2.86, 6.67, 44.41], [-5.71, 5.72, 44.41], [-2.86, 6.67, 42.34], [-3.81, 4.77, 42.34], [-4.76, 7.62, 42.34], [-4.76, 7.62, 40.26], [-3.81, 4.77, 40.26], [-2.86, 6.67, 40.26], [-5.71, 5.72, 40.26], [-2.86, 6.67, 38.18], [-3.81, 4.77, 38.18], [-4.76, 7.62, 38.18], [-4.76, 7.62, 36.09], [-3.81, 4.77, 36.09], [-2.86, 6.67, 36.09], [-5.71, 5.72, 36.09], [-2.88, 6.69, 34.01], [-3.83, 4.78, 34.01], [-4.76, 7.64, 33.99], [-4.77, 7.62, 31.86], [-3.81, 4.77, 31.95], [-2.87, 6.66, 31.92], [-5.71, 5.72, 31.79], [-4.76, 2.87, 50.61], [-1.92, 8.57, 50.68], [-6.67, 3.82, 50.68], [-6.66, 3.82, 48.6], [-1.92, 8.57, 48.6], [-4.76, 2.87, 48.57], [-3.81, 9.52, 48.56], [-4.76, 2.87, 46.49], [-1.92, 8.57, 46.5], [-6.66, 3.82, 46.5], [-6.66, 3.82, 44.41], [-1.91, 8.57, 44.41], [-4.76, 2.87, 44.41], [-3.81, 9.52, 44.41], [-4.76, 2.87, 42.34], [-1.91, 8.57, 42.34], [-6.66, 3.82, 42.34], [-6.66, 3.82, 40.26], [-1.91, 8.57, 40.26], [-4.76, 2.87, 40.26], [-3.81, 9.52, 40.26], [-4.76, 2.87, 38.18], [-1.91, 8.57, 38.18], [-6.66, 3.82, 38.18], [-6.66, 3.82, 36.09], [-1.91, 8.57, 36.09], [-4.76, 2.87, 36.09], [-3.81, 9.52, 36.09], [-4.78, 2.86, 34.01], [-1.93, 8.57, 33.99], [-6.66, 3.81, 33.99], [-6.65, 3.83, 31.86], [-1.91, 8.56, 31.86], [-4.75, 2.86, 31.92], [-3.81, 9.52, 31.65], [0.93, 4.77, 50.61], [-0.02, 2.87, 50.68], [-0.97, 5.72, 50.68], [-0.97, 5.72, 48.6], [-0.02, 2.87, 48.6], [0.93, 4.77, 48.57], [-1.92, 3.82, 48.56], [0.93, 4.77, 46.49], [-0.02, 2.87, 46.5], [-0.96, 5.72, 46.5], [-0.96, 5.72, 44.41], [-0.01, 2.87, 44.41], [0.94, 4.77, 44.41], [-1.91, 3.82, 44.41], [0.94, 4.77, 42.34], [-0.01, 2.87, 42.34], [-0.96, 5.72, 42.34], [-0.96, 5.72, 40.26], [-0.01, 2.87, 40.26], [0.94, 4.77, 40.26], [-1.91, 3.82, 40.26], [0.94, 4.77, 38.18], [-0.01, 2.87, 38.18], [-0.96, 5.72, 38.18], [-0.96, 5.72, 36.09], [-0.01, 2.88, 36.09], [0.94, 4.78, 36.09], [-1.91, 3.82, 36.09], [0.95, 4.79, 34.01], [0.01, 2.87, 34.01], [-0.96, 5.75, 34.01], [-0.97, 5.72, 31.95], [-0.02, 2.88, 31.94], [0.92, 4.78, 31.91], [-1.91, 3.82, 31.97], [-0.97, 0.98, 50.61], [1.88, 6.67, 50.68], [-2.87, 1.92, 50.68], [-2.87, 1.92, 48.6], [1.88, 6.67, 48.6], [-0.97, 0.98, 48.57], [-0.02, 7.62, 48.56], [-0.96, 0.97, 46.49], [1.88, 6.67, 46.5], [-2.86, 1.92, 46.5], [-2.86, 1.93, 44.41], [1.89, 6.67, 44.41], [-0.96, 0.98, 44.41], [-0.01, 7.62, 44.41], [-0.96, 0.98, 42.34], [1.89, 6.67, 42.34], [-2.86, 1.93, 42.34], [-2.86, 1.93, 40.26], [1.89, 6.67, 40.26], [-0.96, 0.98, 40.26], [-0.01, 7.62, 40.26], [-0.96, 0.98, 38.18], [1.89, 6.67, 38.18], [-2.86, 1.93, 38.18], [-2.86, 1.92, 36.09], [1.89, 6.67, 36.09], [-0.96, 0.97, 36.09], [-0.01, 7.62, 36.09], [-0.95, 0.96, 34.01], [1.9, 6.67, 33.99], [-2.86, 1.9, 34.01], [-2.85, 1.93, 31.95], [1.88, 6.68, 31.86], [-0.95, 0.99, 31.92], [-0.01, 7.62, 31.79]], "largest_force_eV_per_A": 0.058}, "notes_on_the_results": {"warnings": ["r²SCAN all but closes SnO's gap, so its edges are less sure."]}, "run_times": ["structure search with the learned potential PET-MAD and D3 (240 atoms): 460 s on 16 vCPUs (AMD EPYC).", "r²SCAN+rVV10 potentials and edges of a bulk crystal in our DFT code, 2 runs (4 to 7 atoms): 7 to 17 s each on 16 vCPUs (Intel Xeon).", "HSE06 band edges of a bulk crystal in our DFT code, 2 runs (4 to 7 atoms): 4 to 8 s each on 16 vCPUs (AMD EPYC, Intel Xeon).", "r²SCAN+rVV10 relaxation of a slab in our DFT code, 5 runs (100 to 240 atoms): 51 to 1,021 s each on 16 vCPUs (AMD EPYC).", "r²SCAN+rVV10 single point of a slab in our DFT code, 2 runs (240 atoms): 384 to 455 s each on 60 vCPUs (Intel Xeon).", "r²SCAN+rVV10 single point of a slab in our DFT code, 3 runs (100 to 140 atoms): 56 to 175 s each on 16 vCPUs (AMD EPYC, Intel Xeon)."]}